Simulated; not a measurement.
{"formula": "TiVW", "space_group": "Imma", "property": "orbital make-up of the electronic states", "method": {"name": "r²SCAN, with Löwdin's projections of the states", "program": "our DFT code", "known_error": "In our tests on 61 crystals, our DFT code and VASP agreed within 0.05 eV on a centre and 1 point on a share nine times in ten, but another choice of orbitals often changes a share by 10 to 60% of itself, and typically moves a centre by 0.1 eV, or by 0.3 for an early metal's d and 0.7 for a metal's p."}, "notes": ["Our DFT code projects the states on free atoms' orbitals, made orthogonal by Löwdin's method, and our own script averages over energy, so counts and shares are approximate.", "A shell's centre is the mean energy of the middle 80% of its filled states, over all its element's atoms, and its marks are the means around their 10% and 90% points. Its count includes its share of the bonds, so a formally empty shell has one too.", "Energies are from the Fermi level, and states are counted down to −17 eV. A shell may have gaps between its marks, so its centre is a mean and needn't be a level. Weight in a distant band can pull a mark far out, and the centre too.", "Densities of states are of both spins, and are converged to about 5%, except beside narrow peaks and in dips. Those at the Fermi level are averaged over about 0.1 eV, so beside a steep edge they take in its tail.", "The rest of the states lies in shells that aren't named, such as most elements' outer s, or in no orbital, as between the atoms. Most metals' empty p shells aren't projected on, so their neighbours' counts and shares take in part of that weight.", "These states are calculated without spin–orbit coupling, which would split W 5d."], "values": {"filled_shells": {"Ti 3d": {"electrons_per_atom": 2.8, "centre_eV": -0.93, "lower_mark_eV": -3.0, "upper_mark_eV": -0.1}, "V 3d": {"electrons_per_atom": 4.0, "centre_eV": -1.24, "lower_mark_eV": -3.2, "upper_mark_eV": -0.2}, "W 5d": {"electrons_per_atom": 5.2, "centre_eV": -1.98, "lower_mark_eV": -3.6, "upper_mark_eV": -0.6}}, "states_at_the_fermi_level_per_eV_per_atom": 1.5, "mean_states_per_eV_per_atom_in_ranges_from_the_fermi_level": {"−1.5 to 0 eV": 1.65, "−0.3 to 0 eV": 2.48, "0 to 0.3 eV": 0.68, "0 to 1.5 eV": 0.65}, "shares_at_the_fermi_level_percent": {"Ti 3d": 45, "V 3d": 31, "W 5d": 10, "the rest": 15}, "states_at_the_fermi_level_per_eV_per_atom_of_its_element": {"Ti 3d": 2.01, "V 3d": 1.41, "W 5d": 0.43}}, "structure": {"cell": {"a": 5.199, "b": 5.075, "c": 7.218}, "sites": [["Ti", "4e", 0, 0.25, 0.6247], ["V", "4a", 0, 0, 0], ["W", "4c", 0.25, 0.25, 0.25]], "relaxed_in": "r²SCAN", "starting_structure": "a guess, made by putting other elements into a structure that a learned potential had relaxed, and scaling its cell"}, "ground_state": {"method": "r²SCAN", "program": "our DFT code", "energy_above_hull_meV_per_atom": 78, "magnetic_order": "none"}, "notes_on_the_results": {"notes": ["Within 1.5 eV of the Fermi level the density of states, per eV and atom and averaged over about 0.1 eV, is highest (2.55) at −0.15 eV. It stays above half of that from −0.58 to +0.03 eV. Within 1.5 eV of the Fermi level it is lowest (0.26) at +0.40 eV."]}, "run_times": {"this_property": ["Our DFT code, r²SCAN single point with density of states (6 atoms, 10×10×10 k-mesh, 18×18×18 k-mesh for the density of states): 18 s on 16 vCPUs (AMD EPYC)."]}}